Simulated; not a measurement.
{"material": "amorphous La₅₈Si₃₇Ti₅ oxynitride with 17% N", "family": "silicate, aluminate and oxynitride glasses", "design": {"Al": 0, "Mg": 0, "Sr": 0, "La": 58, "Y": 0, "Sc": 0, "Ta": 0, "Ti": 5, "nitrogen": 17}, "nominal_atomic_percent": {"La": 22.52, "Si": 14.36, "Ti": 1.94, "O": 50.78, "N": 10.4}, "method": "One small cell of this glass, which a learned potential quenched from the melt. r²SCAN in the DFT code relaxed the atoms without spin, in a cell whose volume the potential had set, and HSE06 was run on the result. A gap lies between a cell's highest filled and lowest empty levels at Γ, so tail and defect states count. The formation energy is from the elements' crystals and O₂ and N₂ molecules, with no correction. The quench is many orders of magnitude faster than any real melt's, and the glass has no hydrogen or pores, so a deposited film may be denser or lighter. This composition may crystallise, unmix or lose nitrogen when it is really melted.", "check_against_measurements": "None of these values has been checked against measurements.", "atoms_in_the_cell": {"La": 18, "N": 8, "O": 41, "Si": 11, "Ti": 2}, "shows_crystalline_order": false, "formation_energy_ev_per_atom": -3.104, "r2scan_gap_ev": 3.102, "hse06_gap_ev": 4.119, "relaxation": {"converged": true, "steps": 8, "energy_change_ev": -0.165, "largest_force_left_ev_per_angstrom": 0.064}, "structure_from_the_learned_potential": {"cubic_cell_side_angstrom": 10.612, "positions_angstrom": {"La": [[1.045, 9.332, 9.251], [9.139, 5.031, 0.182], [0.006, 1.489, 1.332], [1.566, 9.316, 3.36], [5.03, 4.616, 9.117], [0.308, 6.332, 6.36], [6.213, 9.3, 3.189], [9.688, 3.598, 4.532], [8.931, 10.067, 5.957], [6.933, 6.66, 5.938], [3.04, 4.09, 5.647], [7.784, 1.389, 9.615], [5.52, 4.087, 2.39], [6.252, 2.119, 5.962], [5.471, 8.967, 8.514], [1.012, 2.723, 8.569], [1.318, 5.521, 2.276], [3.974, 0.922, 0.4]], "N": [[3.316, 6.02, 10.517], [4.881, 7.416, 1.712], [8.725, 6.11, 7.696], [3.255, 0.231, 5.185], [3.878, 8.336, 4.111], [9.469, 7.598, 9.951], [1.696, 7.15, 8.495], [2.584, 4.687, 8.137]], "O": [[1.785, 1.16, 10.342], [7.255, 0.487, 4.246], [2.202, 1.19, 2.804], [3.559, 5.492, 3.223], [0.566, 10.444, 5.301], [7.313, 8.383, 1.22], [5.825, 6.387, 3.95], [3.47, 8.8, 6.954], [7.642, 3.928, 8.924], [6.942, 5.606, 1.183], [5.647, 0.367, 9.542], [10.206, 3.942, 2.087], [7.886, 1.059, 7.2], [7.493, 4.195, 6.261], [2.208, 7.704, 1.696], [4.988, 3.084, 0.42], [10.099, 8.45, 7.422], [9.915, 3.82, 7.168], [7.636, 8.502, 7.734], [6.056, 7.099, 9.857], [0.188, 7.664, 4.316], [0.82, 5.007, 10.259], [7.675, 1.123, 1.586], [10.601, 9.622, 1.66], [5.035, 6.497, 7.421], [1.539, 2.297, 5.979], [0.985, 4.762, 4.513], [8.917, 5.918, 4.569], [1.578, 0.386, 7.652], [9.561, 7.009, 2.109], [9.481, 1.454, 3.53], [7.283, 2.971, 3.581], [4.651, 0.425, 2.714], [5.688, 9.404, 5.797], [4.803, 3.262, 7.151], [4.256, 2.609, 4.083], [8.241, 8.362, 4.244], [9.794, 2.624, 10.072], [2.598, 6.431, 5.78], [3.526, 8.912, 10.34], [9.315, 10.284, 10.166]], "Si": [[7.891, 1.504, 3.125], [4.084, 9.296, 5.5], [4.388, 6.907, 3.348], [3.469, 7.534, 0.647], [8.932, 7.661, 8.341], [9.334, 7.243, 3.7], [1.741, 0.676, 6.055], [8.445, 4.448, 7.58], [2.037, 5.724, 9.422], [3.567, 1.166, 3.702], [6.346, 7.088, 0.817]], "Ti": [[3.209, 6.909, 7.347], [9.186, 8.779, 0.716]]}}, "structure_relaxed_by_dft": {"cubic_cell_side_angstrom": 10.612, "positions_angstrom": {"La": [[1.092, 9.315, 9.26], [9.168, 5.024, 0.214], [0.033, 1.505, 1.332], [1.564, 9.308, 3.316], [5.032, 4.635, 9.092], [0.291, 6.315, 6.402], [6.217, 9.321, 3.177], [9.716, 3.556, 4.579], [8.909, 10.063, 5.962], [6.939, 6.637, 5.937], [3.055, 4.076, 5.696], [7.764, 1.441, 9.605], [5.516, 4.105, 2.392], [6.254, 2.109, 5.941], [5.479, 8.981, 8.545], [1.011, 2.711, 8.58], [1.285, 5.546, 2.345], [3.97, 0.94, 0.393]], "N": [[3.376, 6.045, 10.441], [4.884, 7.423, 1.712], [8.695, 6.129, 7.735], [3.206, 0.214, 5.155], [3.872, 8.331, 4.118], [9.456, 7.62, 9.959], [1.695, 7.122, 8.483], [2.573, 4.624, 8.167]], "O": [[1.782, 1.172, 10.318], [7.266, 0.478, 4.248], [2.189, 1.229, 2.776], [3.549, 5.498, 3.247], [0.539, 10.444, 5.276], [7.325, 8.379, 1.236], [5.82, 6.362, 3.942], [3.483, 8.821, 6.961], [7.644, 3.906, 8.931], [6.934, 5.601, 1.154], [5.633, 0.39, 9.509], [10.226, 3.917, 2.125], [7.961, 1.117, 7.195], [7.503, 4.202, 6.275], [2.221, 7.694, 1.665], [4.948, 3.084, 0.457], [10.094, 8.461, 7.444], [9.919, 3.876, 7.203], [7.629, 8.53, 7.709], [6.064, 7.139, 9.863], [0.214, 7.639, 4.279], [0.843, 5.039, 10.303], [7.672, 1.064, 1.601], [0.047, 9.591, 1.545], [5.037, 6.474, 7.415], [1.504, 2.277, 5.971], [1.0, 4.733, 4.553], [8.954, 5.902, 4.605], [1.584, 0.351, 7.637], [9.551, 6.935, 2.123], [9.488, 1.457, 3.52], [7.29, 2.953, 3.567], [4.602, 0.381, 2.712], [5.672, 9.483, 5.769], [4.83, 3.254, 7.12], [4.236, 2.59, 4.091], [8.245, 8.328, 4.228], [9.797, 2.653, 10.113], [2.585, 6.435, 5.837], [3.529, 8.916, 10.315], [9.227, 10.293, 10.131]], "Si": [[7.904, 1.49, 3.126], [4.073, 9.313, 5.494], [4.391, 6.907, 3.349], [3.489, 7.533, 0.629], [8.91, 7.688, 8.346], [9.344, 7.207, 3.702], [1.704, 0.661, 6.043], [8.435, 4.462, 7.604], [2.056, 5.7, 9.415], [3.542, 1.166, 3.686], [6.354, 7.092, 0.822]], "Ti": [[3.22, 6.959, 7.36], [9.165, 8.837, 0.668]]}}, "run_times": ["a learned potential's quench at 7 K/ps in LAMMPS, 4 melts to a run, 4 runs (397 to 402 atoms): 2,369 to 2,447 s each on 4 vCPUs (Intel Xeon).", "a learned potential's quench of 6 small cells in LAMMPS (80 atoms): 295 s on 4 vCPUs (AMD EPYC).", "r²SCAN relaxation, 6 runs (80 to 82 atoms): 41 to 102 s each on 16 vCPUs (AMD EPYC, Intel Xeon).", "r²SCAN single point, 6 runs (80 to 82 atoms): 7 to 17 s each on 16 vCPUs (AMD EPYC, Intel Xeon).", "HSE06 single point, 6 runs (80 to 82 atoms): 15 to 29 s each on 16 vCPUs (AMD EPYC, Intel Xeon)."]}